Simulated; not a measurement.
{"formula": "Lu4N2S3", "space_group": "C2/m", "property": "band gap", "method": {"name": "HSE06, without phonons or spin–orbit coupling, but for the values that name the coupling", "program": "dft", "known_error": "In our tests on 150 semiconductors to which it gave 1 to 4 eV, HSE06 missed the measured gap by 0.3 eV on average, and was up to about 1 eV too narrow in ionic ones."}, "notes": ["Coordinates of k are in the reciprocal axes of the conventional cell."], "caution": "The crystal's structure or ground state is in some doubt; see the notes after the results.", "values": {"band_gap_eV": 2.39, "gap_type": "indirect", "valence_top_at": "zone-boundary point k = (1, 0, −0.5)", "conduction_bottom_at": "zone-boundary point k = (1, 0, 0)", "least_direct_gap_eV": 2.44, "least_direct_gap_at": "zone-boundary point k = (1, 0, −0.5)", "band_gap_with_spin_orbit_eV": 2.37}, "structure": {"cell": {"a": 12.566, "b": 3.72, "c": 9.575, "beta": 127.72}, "sites": [["Lu", "4i", 0.237, 0, 0.3508], ["Lu", "4i", 0.4365, 0, 0.1471], ["N", "4i", 0.3586, 0, 0.6368], ["S", "2a", 0, 0, 0], ["S", "4i", 0.1753, 0, 0.784]], "relaxed_in": "r²SCAN", "starting_structure": "a guess, made by putting other elements into another crystal's structure, and relaxing or resizing it with learned potentials"}, "ground_state": {"method": "r²SCAN", "program": "dft", "energy_above_hull_meV_per_atom": 15, "band_gap_eV": 1.72, "magnetic_order": "none"}, "notes_on_the_results": {"notes": ["The gap with spin–orbit coupling is HSE06's, less the 0.02 eV that the coupling takes from the gap in r²SCAN on this structure.", "The remaining notes are on the crystal's structure and ground state.", "Learned potentials relaxed some other structures of this formula and put them higher, and DFT didn't calculate them, so one may still be lower."]}, "run_times": {"this_property": ["HSE06 single point with band energies (9 atoms, 60 k-points, bands at 4 k-points): 34 s on 16 vCPUs (Intel Xeon).", "r²SCAN+SOC single point with band energies (9 atoms, 48 k-points, with a search for the band edges over many further k-points): 7 s on 16 vCPUs (AMD EPYC).", "Together these used 11 vCPU-minutes.", "Of these, the runs added for a study of the band edges with spin–orbit coupling (methods run: r²SCAN+SOC) used 1.9 vCPU-minutes.", "A calculation may also rest on runs that weren't added for it."]}}